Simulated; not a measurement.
{"formula": "GePS", "space_group": "Pnna", "property": "effective masses", "method": {"name": "r²SCAN+rVV10 without spin–orbit coupling or phonons, as the bare bands' conductivity masses, averaged over each edge's carriers at 300 K", "program": "The DFT code and BoltzTraP2 26.3.1", "known_error": "In our tests against HSE06 with spin–orbit coupling, r²SCAN's mean masses were 8% off for the electrons of 12 semiconductors and 13% off for the holes of nine, which were mostly too light."}, "notes": ["The layers lie in the ab plane.", "A carrier's mass is the harmonic mean over directions.", "The distance to the next band is the least at one k-point, among the states within 0.1 eV of the edge.", "Coordinates of k are in the reciprocal axes of the conventional cell.", "The remaining notes are on the crystal's structure and ground state.", "The gap in r²SCAN+rVV10 is typically 20 to 30% too narrow, by our tests."], "values": {"electron_mass_mₑ": 0.94, "electron_masses_by_direction_mₑ": {"along b": 0.69, "along c": 0.76, "along a": 2.3}, "electron_mass_within_layers_mₑ": 1.1, "electron_density_of_states_mass_mₑ": 1.6, "effective_density_of_conduction_states_at_300_K_per_cm3": 5.2e+19, "conduction_bottom_at": "near k = (0.06, 0, 0)", "distance_to_the_next_conduction_band_eV": 0.22, "hole_mass_mₑ": 0.77, "hole_masses_by_direction_mₑ": {"along c": 0.66, "along b": 0.73, "along a": 1.0}, "hole_mass_within_layers_mₑ": 0.85, "hole_density_of_states_mass_mₑ": 1.1, "effective_density_of_valence_states_at_300_K_per_cm3": 2.9e+19, "valence_top_at": "near k = (0.33, 0, 0)", "distance_to_the_next_valence_band_eV": 0.07}, "structure": {"cell": {"a": 4.857, "b": 9.742, "c": 11.387}, "sites": [["Ge", "4c", 0.25, 0, 0.2337], ["Ge", "4d", 0.701, 0.25, 0.25], ["P", "8e", 0.0892, 0.5808, 0.8665], ["S", "8e", 0.0759, 0.6569, 0.3862]], "relaxed_in": "r²SCAN+rVV10", "starting_structure": "a guess, made by putting other elements into another crystal's structure, and relaxing or resizing it with learned potentials"}, "ground_state": {"method": "r²SCAN+rVV10", "program": "dft", "energy_above_hull_meV_per_atom": 0, "magnetic_order": "none"}, "run_times": {"this_property": ["r²SCAN+rVV10 single point with band energies, 6 runs (24 atoms, 16 k-points): from 10 s (bands at 28 k-points) to 42 s (bands at 320 k-points) on 16 vCPUs (AMD EPYC), summing to 2.7 min.", "r²SCAN+rVV10 single point with band energies (24 atoms, 16 k-points, bands at 1 k-point): 13 s on 4 vCPUs (AMD EPYC).", "BoltzTraP2, band interpolation and Boltzmann transport (24 atoms, 6 bands, 452 irreducible k-points): 9 s on 4 vCPUs (AMD EPYC).", "Together these used 45 vCPU-minutes."]}}